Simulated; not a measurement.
{"formula": "LiTlPo", "space_group": "P4/nmm", "property": "band gap", "method": {"name": "HSE06, without phonons or spin–orbit coupling, but for the values that name the coupling", "program": "dft", "known_error": "In our tests on 56 compounds of Tl, Pb or Bi, HSE06 without spin–orbit coupling missed the measured gap by 0.5 eV on average, and was usually too wide."}, "notes": ["HSE06's band edges were sought on its k-mesh, at points where the ground state's bands lie at or near their edges, and where its own levels pointed to a narrower gap. So a place that symmetry doesn't fix is usually taken from those bands, and is only rough.", "The change that spin–orbit coupling makes to the gap is from HSE06 made self-consistent with it.", "In our tests on 16 gaps under 4 eV, HSE06 with the coupling was 0.2 eV narrower than measured on average, and it can be 1 eV narrower in an ionic crystal.", "Coordinates of k are in the reciprocal axes of the conventional cell.", "The remaining notes are on the crystal's structure and ground state.", "Nearly all the compounds of Po from which the hull is built are copies of like elements' compounds, so a missing competing phase is likelier than usual.", "The ground state's two gaps alone don't show whether spin–orbit coupling has inverted the bands."], "values": {"band_gap_eV": 1.12, "gap_type": "indirect", "valence_top_at": "near k = (0.4, 0, 0)", "conduction_bottom_at": "near k = (0.31, 0.31, 0.5)", "least_direct_gap_eV": 1.67, "least_direct_gap_at": "near k = (0.38, 0, 0.41)", "band_gap_with_spin_orbit_eV": 0.7, "least_direct_gap_with_spin_orbit_eV": 1.1}, "structure": {"origin_choice": 2, "cell": {"a": 4.886, "c": 7.477}, "sites": [["Li", "2a", 0.75, 0.25, 0], ["Tl", "2c", 0.25, 0.25, 0.3328], ["Po", "2c", 0.25, 0.25, 0.7862]], "relaxed_in": "r²SCAN+rVV10", "starting_structure": "a guess, made by putting other elements into another crystal's structure, with its cell estimated from like compounds, by learned potentials and a fit to DFT's volumes"}, "ground_state": {"method": "r²SCAN+rVV10", "program": "dft", "energy_above_hull_meV_per_atom": 8, "band_gap_eV": 0.99, "band_gap_with_spin_orbit_eV": 0.61, "magnetic_order": "none"}, "run_times": {"this_property": ["HSE06 single point with band energies (6 atoms, 108 k-points, bands at 8 k-points): 45 s on 16 vCPUs (AMD EPYC).", "HSE06+SOC single point with band energies (6 atoms, 108 k-points, bands at 4 k-points): 4.0 min on 16 vCPUs (AMD EPYC).", "Together these used 76 vCPU-minutes."]}}